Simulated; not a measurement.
{"formula": "MgMn6Si6", "space_group": "P6/mmm", "property": "magnetocrystalline anisotropy and orbital moments", "method": {"name": "r²SCAN with spin–orbit coupling, in the projected form, by second variation, summed by tetrahedra, without the spins' canting", "program": "dft", "known_error": "On 20 ferromagnetic metals in our tests, given their measured structures and orders, it had the measured easy direction for 16 and the anisotropy constant within a factor of two for 10, but another order can reverse its sign. r²SCAN has no unique form for spins that can tilt. On 60 random magnets with small cells, in the DFT code but with smearing, older PAW data and coarser k-meshes, the spin–orbit part in its multicollinear form, which we trust less, differed from the projected form's by a median of 21%, and had the other sign for 6."}, "notes": ["The anisotropy is for 0 K, and includes the dipolar energy. We haven't tested the orbital moments against measurements.", "An element's sites are numbered as they come in the structure.", "The remaining notes are on the crystal's structure and ground state.", "r²SCAN can give a metal moments that are too large, or that the real one lacks, and can choose the wrong order."], "structure": {"cell": {"a": 5.014, "c": 7.799}, "sites": [["Mg", "1a", 0, 0, 0], ["Mn", "6i", 0.5, 0, 0.2515], ["Si", "2c", "1/3", "2/3", 0], ["Si", "2d", "1/3", "2/3", 0.5], ["Si", "2e", 0, 0, 0.3427]], "relaxed_in": "r²SCAN", "starting_structure": "a guess, made by putting other elements into another crystal's structure, and relaxing or resizing it with learned potentials"}, "values": {"anisotropy_constant_MJ_per_m3": 0.22, "anisotropy_energy_meV_per_magnetic_atom": 0.039, "easy_axis": "c", "direction_is_clear_of_the_k_point_error": true, "orbital_moments_μB": {"spins along c": {"Mn": 0.022}, "spins along a": {"Mn": 0.016}}}, "ground_state": {"method": "r²SCAN", "program": "dft", "energy_above_hull_meV_per_atom": 75, "magnetic_order": "antiferromagnetic"}, "notes_on_the_results": {"notes": ["In the calculated order, spins are parallel out to 3.88 Å, and opposed in all of the Mn–Mn pairs at 3.92 Å and in none at 4.34 Å. The real crystal's pattern can be another.", "Spin–orbit coupling is added to the collinear state by second variation. In r²SCAN the spin moments within atomic spheres are Mn ±2.26, Si2 ±0.12, Si3 ±0.12 μB.", "The easy axis is c. Spins at right angles to it, along a, cost 0.0394 meV per magnetic atom more, so K = 0.223 MJ/m³, to within about 0.014 from the k-points and how they are summed.", "In meV per magnetic atom, the energy along a less that along c is made of +0.140 from spin–orbit coupling in second variation with smearing, −0.003 from removing the smearing and −0.098 from the dipolar fields between the atoms (without a sample's shape). Half the change in each element's spin–orbit energy is Mg +0.000, Mn +0.138, Si +0.001. That splits what two elements cause together equally between them, and would add up to the first part if second order were exact.", "Orbital moments are means over a site's atoms, projected on orthogonalised (Löwdin) atomic orbitals, in second variation, and positive where parallel to the atom's spin.", "The dipolar part is summed over the spin density of the run without spin–orbit coupling. It leaves out each atom's field on itself, taking an atom to be all the points that lie nearest to it. With touching spheres as the atoms, it would be −0.097 meV per magnetic atom, in place of −0.098.", "In its projected form, r²SCAN sees the spin density only along the direction that is being tested, so a tilt of the spins away from that direction has no exchange field. Symmetry lets the spins cant when they lie along some of these directions. The projected form leaves out the energy of that canting, which can exceed the whole anisotropy, and reverse its sign.", "The finest k-mesh has 1,536 points. The directions' energies are summed on it by tetrahedra, which have no smearing but converge more slowly with the k-mesh. The density, the spin and orbital moments and the elements' shares have a Gaussian smearing of 0.1 eV. The PAW data and the cutoff, of 528 eV, are the defaults of the DFT code."]}, "run_times": {"this_property": ["r²SCAN single point (26 atoms, 192 k-points, spin-polarised): 14 s on 8 vCPUs (Intel Xeon).", "NumPy and SciPy, dipolar sum over the spin density: 8 s on 8 vCPUs (Intel Xeon).", "r²SCAN single point with force-theorem magnetic anisotropy, continued from the converged state (26 atoms, 192 k-points, 1,536-point k-mesh for the non-self-consistent bands, spin-polarised): 3.5 min on 8 vCPUs (Intel Xeon).", "Together these used 31 vCPU-minutes."]}}